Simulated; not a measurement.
{"series": "Adsorption of the compounds M(NMe2)4 on hydroxylated α-Al₂O₃(0001), with 15.3 bridging OH per nm²", "what_changes": "the central atom M", "about": "These values are gathered from the members' own records, and the series may have further members that aren't given here. A pair of members is compared in the methods that have both. The methods disagree on it if two put it in opposite orders, each by more than any stated margin, and it's otherwise too close to tell if one is within that margin. Signs are counted likewise. A percentage is null where the mean size is within the margin. Agreement between methods doesn't show that they're right.", "quantities": [{"quantity": "adsorption energy, in eV", "methods_and_checks": ["Plane-wave PAW DFT, with one adsorbate in a periodic slab's cell. A learned potential proposed the poses, r²SCAN+rVV10 relaxed the best, and the other functionals took its lowest structure, which they relaxed again on metals and left as it was elsewhere, so another form may be lower in them. Each value is for the lowest structure found in which the adsorbate stays whole, counted from the clean slab and the free adsorbate, and is negative for binding. A member that reacted in every start, or in effect in its lowest structure, is missing. Reactions weren't searched for and no barrier was calculated, so a member with no remark on a lower product may be only metastable too. Members can also differ in their cell, as each one's coverage shows, and unlike surfaces in their slab's thickness and in how fully they're ended."], "members": [{"member": "Si(NMe2)4", "note": "0.7 per nm²; hydrogen-bonded; its class is unchecked against measurements", "r²SCAN+rVV10": -0.9, "rev-vdW-DF2": -0.79, "RPBE-D3": -0.95, "HSE06-D3": -1.02, "ωB97M-V": -0.95}, {"member": "V(NMe2)4", "note": "0.7 per nm²; hydrogen-bonded; its class is unchecked against measurements", "r²SCAN+rVV10": -0.81, "rev-vdW-DF2": -0.66, "RPBE-D3": -0.85, "HSE06-D3": -0.88, "ωB97M-V": -0.86}, {"member": "Ge(NMe2)4", "note": "0.7 per nm²; hydrogen-bonded; its class is unchecked against measurements", "r²SCAN+rVV10": -0.99, "rev-vdW-DF2": -0.87, "RPBE-D3": -1.05, "HSE06-D3": -1.07, "ωB97M-V": -1.07}, {"member": "Zr(NMe2)4", "note": "0.7 per nm²; Zr bonded to the surface's O at 2.49 Å, hydrogen-bonded; its class is unchecked against measurements", "r²SCAN+rVV10": -1.51, "rev-vdW-DF2": -1.29, "RPBE-D3": -1.55, "HSE06-D3": -1.63, "ωB97M-V": -1.5}, {"member": "Mo(NMe2)4", "note": "0.7 per nm²; hydrogen-bonded; its class is unchecked against measurements", "r²SCAN+rVV10": -0.82, "rev-vdW-DF2": -0.67, "RPBE-D3": -0.86, "HSE06-D3": -0.93, "ωB97M-V": -0.88}], "agreement": {"margin": 0.05, "all methods": {"on_each_member's_sign": {"agree": 5, "disagree": 0}, "on_each_pair's_order": {"agree": 8, "disagree": 0, "too_close_to_tell": 2}}, "rev-vdW-DF2 against r²SCAN+rVV10": {"on_each_member's_sign": {"agree": 5, "disagree": 0}, "on_each_pair's_order": {"agree": 9, "disagree": 0, "too_close_to_tell": 1}, "mean_difference": 0.15, "mean_absolute_difference_as_percent_of_the_mean_size": 14.9, "mean_absolute_difference_in_changes_between_members_as_percent_of_their_mean_size": 15.9}, "RPBE-D3 against r²SCAN+rVV10": {"on_each_member's_sign": {"agree": 5, "disagree": 0}, "on_each_pair's_order": {"agree": 9, "disagree": 0, "too_close_to_tell": 1}, "mean_difference": -0.046, "mean_absolute_difference_as_percent_of_the_mean_size": 4.6, "mean_absolute_difference_in_changes_between_members_as_percent_of_their_mean_size": 3.2}, "HSE06-D3 against r²SCAN+rVV10": {"on_each_member's_sign": {"agree": 5, "disagree": 0}, "on_each_pair's_order": {"agree": 8, "disagree": 0, "too_close_to_tell": 2}, "mean_difference": -0.1, "mean_absolute_difference_as_percent_of_the_mean_size": 9.9, "mean_absolute_difference_in_changes_between_members_as_percent_of_their_mean_size": 8.9}, "ωB97M-V against r²SCAN+rVV10": {"on_each_member's_sign": {"agree": 5, "disagree": 0}, "on_each_pair's_order": {"agree": 9, "disagree": 0, "too_close_to_tell": 1}, "mean_difference": -0.046, "mean_absolute_difference_as_percent_of_the_mean_size": 5.0, "mean_absolute_difference_in_changes_between_members_as_percent_of_their_mean_size": 12.1}}}]}